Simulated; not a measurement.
{"formula": "Ba3Al2S6", "space_group": "C2/c", "property": "phonon spectrum", "method": {"name": "harmonic phonons by finite displacements in r²SCAN+rVV10", "program": "The DFT code for the forces and phonopy 4.13 for the interpolation, with our own scripts for the force constants and sums", "known_error": "In our tests of r²SCAN on insulators without moments, the highest optical frequency at Γ, without any longitudinal shift, was typically 1.3% from the measured one (91 crystals) and the entropy at 298 K 1.2% (62), with nine in ten within about 6 and 4%, but one soft polar mode was 30% too low."}, "notes": ["The force constants are from frozen waves at 6 distinct wavevectors, on a superlattice that is at least 17 Å across.", "The LO–TO splitting is from Born charges and ε∞ found by perturbation theory with r²SCAN.", "The optical frequencies at Γ are without the shift of the longitudinal modes.", "The sums over the modes are given whether or not the crystal survives to each temperature, and leave out anharmonicity and thermal expansion.", "An instability between the calculated wavevectors could be missed, as could a weak one to a uniform strain.", "The Debye temperature is that of a Debye spectrum with the same mean frequency, and can lie far from the usual one, which rests on the sound waves.", "The dispersion's lines are in the reciprocal axes of the conventional cell, and run from Γ up to the wave that doubles the primitive cell. A point with * is interpolated, which is least sure for the lowest branches, and can make a real mode imaginary. At ζ = 0 the longitudinal modes have their shift for that direction.", "Wavevectors q are in the reciprocal axes of the conventional cell. After ≡ comes the shortest equivalent one.", "The remaining notes are on the crystal's structure and ground state.", "The gap in r²SCAN+rVV10 is typically 20 to 30% too narrow, by our tests."], "caution": "Some of these results are doubtful; see the notes after them.", "values": {"has_imaginary_modes": null, "highest_frequency_cm-1": 520, "optical_frequencies_at_gamma_cm-1": [44, 46, 55, 55, 64, 68, 71, 76, 80, 80, 82, 85, 87, 94, 95, 96, 105, 115, 116, 118, 120, 131, 132, 138, 146, 155, 159, 167, 170, 172, 174, 181, 185, 191, 191, 194, 195, 198, 201, 203, 212, 224, 225, 231, 241, 254, 261, 328, 330, 335, 340, 360, 364, 391, 407, 450, 452, 468, 475, 482, 482, 485, 485], "highest_longitudinal_frequency_at_gamma_cm-1": 520, "frequencies_at_zone_boundary_cm-1": {"q = (1, 0, 0) ≡ (0, 1, 0)": [10, 27, 51, 55, 55, 62, 63, 64, 66, 66, 77, 79, 80, 84, 85, 90, 92, 95, 97, 99, 111, 114, 116, 122, 135, 135, 139, 144, 154, 156, 166, 170, 172, 177, 178, 186, 188, 193, 201, 201, 205, 207, 207, 209, 231, 231, 231, 235, 252, 255, 327, 330, 337, 342, 362, 363, 397, 403, 448, 467, 469, 470, 480, 491, 496, 496], "q = (1/2, 1/2, 0)": [31, 44, 47, 50, 54, 58, 64, 65, 72, 73, 77, 78, 82, 83, 88, 91, 97, 101, 103, 105, 107, 114, 118, 119, 132, 135, 141, 145, 150, 153, 162, 167, 177, 180, 185, 186, 191, 192, 195, 199, 203, 203, 208, 217, 224, 226, 231, 232, 252, 256, 328, 329, 338, 340, 363, 364, 399, 403, 450, 459, 471, 475, 481, 484, 486, 516], "q = (0, 0, 1/2)": [34, 34, 41, 41, 54, 54, 59, 59, 67, 67, 76, 76, 80, 80, 89, 89, 93, 93, 100, 100, 113, 113, 124, 124, 129, 129, 145, 145, 158, 158, 167, 167, 178, 178, 180, 180, 190, 190, 195, 195, 204, 204, 218, 218, 221, 221, 236, 236, 259, 259, 329, 329, 339, 339, 362, 362, 410, 410, 453, 453, 477, 477, 479, 479, 487, 487], "q = (1, 0, 1/2) ≡ (0, 1, 1/2)": [43, 43, 51, 51, 54, 54, 59, 59, 66, 66, 74, 74, 83, 83, 92, 92, 96, 96, 102, 102, 114, 114, 117, 117, 134, 134, 140, 140, 156, 156, 166, 166, 177, 177, 182, 182, 189, 189, 196, 196, 203, 203, 217, 217, 225, 225, 233, 233, 254, 254, 328, 328, 341, 341, 362, 362, 403, 403, 453, 453, 475, 475, 482, 482, 496, 496], "q = (1/2, 1/2, 1/2)": [45, 47, 52, 52, 52, 57, 64, 65, 66, 76, 77, 80, 83, 88, 90, 91, 95, 97, 103, 105, 112, 113, 114, 119, 130, 135, 137, 145, 149, 156, 161, 167, 178, 178, 184, 187, 189, 192, 194, 196, 204, 206, 212, 216, 223, 224, 228, 233, 252, 257, 327, 330, 338, 340, 362, 365, 392, 413, 445, 464, 471, 475, 478, 484, 495, 504]}, "dispersion_cm-1": {"(ζ, 0, 0)": {"ζ = 0": [0, 0, 0, 44, 46, 55, 55, 65, 68, 71, 76, 80, 80, 83, 85, 87, 94, 95, 96, 111, 115, 116, 118, 121, 132, 138, 140, 146, 155, 167, 170, 172, 173, 177, 181, 185, 191, 191, 194, 198, 198, 203, 211, 212, 224, 225, 236, 241, 254, 261, 328, 330, 336, 340, 360, 364, 396, 407, 452, 454, 468, 475, 482, 482, 485, 520], "ζ = 1/2*": [30, 40, 44, 51, 58, 63, 64, 67, 70, 71, 75, 80, 83, 84, 87, 89, 98, 100, 103, 106, 106, 117, 117, 122, 131, 135, 142, 143, 150, 151, 164, 166, 176, 179, 184, 186, 191, 193, 195, 195, 201, 206, 211, 217, 223, 226, 231, 233, 250, 257, 328, 329, 338, 341, 362, 364, 399, 403, 449, 460, 472, 474, 476, 484, 491, 515], "ζ = 1": [10, 27, 51, 55, 55, 62, 63, 64, 66, 66, 77, 79, 80, 84, 85, 90, 92, 95, 97, 99, 111, 114, 116, 122, 135, 135, 139, 144, 154, 156, 166, 170, 172, 177, 178, 186, 188, 193, 201, 201, 205, 207, 207, 209, 231, 231, 231, 235, 252, 255, 327, 330, 337, 342, 362, 363, 397, 403, 448, 467, 469, 470, 480, 491, 496, 496]}, "(0, ζ, 0)": {"ζ = 0": [0, 0, 0, 44, 46, 55, 58, 64, 68, 71, 76, 80, 81, 82, 85, 88, 94, 96, 97, 105, 115, 117, 118, 120, 131, 138, 146, 153, 155, 159, 167, 171, 172, 174, 181, 185, 191, 191, 194, 195, 198, 201, 212, 217, 225, 231, 235, 241, 254, 261, 328, 330, 335, 341, 360, 364, 391, 412, 450, 468, 470, 475, 482, 482, 485, 502], "ζ = 1/2*": [12, 23, 37, 49, 53, 55, 59, 64, 68, 71, 73, 77, 79, 82, 86, 90, 94, 96, 99, 102, 112, 116, 118, 118, 132, 135, 147, 148, 154, 158, 167, 170, 171, 176, 179, 187, 189, 192, 197, 199, 201, 204, 210, 212, 228, 231, 233, 238, 253, 258, 328, 330, 336, 342, 361, 364, 394, 407, 449, 468, 470, 474, 478, 488, 490, 500], "ζ = 1": [10, 27, 51, 55, 55, 62, 63, 64, 66, 66, 77, 79, 80, 84, 85, 90, 92, 95, 97, 99, 111, 114, 116, 122, 135, 135, 139, 144, 154, 156, 166, 170, 172, 177, 178, 186, 188, 193, 201, 201, 205, 207, 207, 209, 231, 231, 231, 235, 252, 255, 327, 330, 337, 342, 362, 363, 397, 403, 448, 467, 469, 470, 480, 491, 496, 496]}, "(0, 0, ζ)": {"ζ = 0": [0, 0, 0, 44, 50, 55, 55, 65, 68, 71, 76, 80, 80, 85, 86, 87, 94, 95, 96, 106, 115, 116, 118, 130, 132, 138, 139, 146, 155, 161, 167, 170, 172, 178, 181, 185, 191, 191, 194, 198, 200, 203, 212, 218, 224, 225, 231, 241, 254, 261, 328, 330, 338, 340, 360, 364, 407, 413, 452, 459, 468, 475, 482, 482, 485, 487], "ζ = 1/4*": [19, 21, 34, 46, 50, 53, 55, 62, 65, 71, 77, 79, 80, 83, 87, 89, 93, 94, 97, 104, 114, 116, 120, 127, 131, 134, 142, 146, 156, 159, 168, 168, 175, 178, 180, 184, 190, 191, 195, 196, 202, 206, 213, 218, 223, 223, 232, 239, 256, 260, 328, 329, 338, 340, 361, 364, 408, 412, 452, 456, 472, 476, 480, 481, 486, 487], "ζ = 1/2": [34, 34, 41, 41, 54, 54, 59, 59, 67, 67, 76, 76, 80, 80, 89, 89, 93, 93, 100, 100, 113, 113, 124, 124, 129, 129, 145, 145, 158, 158, 167, 167, 178, 178, 180, 180, 190, 190, 195, 195, 204, 204, 218, 218, 221, 221, 236, 236, 259, 259, 329, 329, 339, 339, 362, 362, 410, 410, 453, 453, 477, 477, 479, 479, 487, 487]}}, "density_of_states": {"bin_width_cm-1": 40, "percent_of_modes": [2, 16, 17, 10, 15, 12, 3, 0, 6, 4, 2, 7, 5]}, "mean_frequency_cm-1": 205, "mean_frequency_by_element_cm-1": {"Ba": 83, "Al": 336, "S": 222}, "debye_temperature_of_the_mean_frequency_K": 393, "widest_gap_cm-1": 66, "branch_groups": [{"branches": 48, "range_cm-1": [0, 241], "kinetic_energy_percent": {"S": 54, "Ba": 37}}, {"branches": 2, "range_cm-1": [250, 261], "kinetic_energy_percent": {"S": 78, "Al": 21}}, {"branches": 4, "range_cm-1": [327, 342], "kinetic_energy_percent": {"S": 74, "Al": 26}}, {"branches": 2, "range_cm-1": [360, 365], "kinetic_energy_percent": {"S": 94}}, {"branches": 2, "range_cm-1": [391, 423], "kinetic_energy_percent": {"Al": 54, "S": 46}}, {"branches": 8, "range_cm-1": [444, 520], "kinetic_energy_percent": {"Al": 65, "S": 35}}], "zero_point_energy_meV_per_atom": 38.1, "vibrational_free_energy_meV_per_atom": {"50 K": 37, "100 K": 33, "200 K": 14, "298 K": -15, "600 K": -144, "1000 K": -375}, "vibrational_entropy_J_per_K_mol_atoms": {"50 K": 4.4, "100 K": 11.8, "200 K": 23.9, "298 K": 32.4, "600 K": 48.9, "1000 K": 61.4}, "isochoric_heat_capacity_J_per_K_mol_atoms": {"50 K": 7.4, "100 K": 14.2, "200 K": 20.2, "298 K": 22.4, "600 K": 24.3, "1000 K": 24.7}, "isochoric_specific_heat_at_298_K_J_per_g_K": 0.375, "mean_on_site_force_constant_N_per_m": {"Ba": 68, "Al": 215, "S": 116}, "rms_displacement_along_one_axis_at_298_K_Å": null, "rms_displacement_along_one_axis_at_0_K_Å": null, "rms_displacement_by_axis_at_298_K_Å": null}, "structure": {"cell": {"a": 9.053, "b": 14.452, "c": 8.983, "beta": 91.94}, "sites": [["Ba", "4e", 0, 0.0358, 0.25], ["Ba", "8f", 0.0987, 0.3627, 0.01], ["Al", "8f", 0.1831, 0.1652, 0.5672], ["S", "8f", 0.0587, 0.1433, 0.9565], ["S", "8f", 0.1833, 0.4503, 0.3366], ["S", "8f", 0.2273, 0.3069, 0.6675]], "relaxed_in": "r²SCAN+rVV10", "starting_structure": "a guess, made by putting other elements into another crystal's structure, and relaxing or resizing it with learned potentials"}, "ground_state": {"method": "r²SCAN+rVV10", "program": "dft", "energy_above_hull_meV_per_atom": 3, "magnetic_order": "none"}, "notes_on_the_results": {"notes": ["The zone's boundary is listed only where a wave doubles the cell. The softest mode there has 78% of its kinetic energy on Ba and 20% on S, and moves the atoms mostly along c. Ba moves furthest.", "A mode at Γ or on the zone's boundary is too soft, beside the calculation's noise, to be sure of its frequency or that it's real, so the displacements are unsettled and may be far off, and the sums at 50 to 200 K are less sure than the rest."]}, "run_times": {"this_property": ["r²SCAN+rVV10 single point, 152 runs: from 7 s (22 atoms, 48 k-points) to 38 s (44 atoms, 24 k-points) on 16 vCPUs, summing to 67 min.", "r²SCAN DFPT permittivity and Born charges with their ground state (22 atoms, 16 k-points, further k-points of its own for the field's response): 21 s on 16 vCPUs (AMD EPYC).", "phonopy, phonon spectrum and thermal properties from given force constants (22 atoms): 9 s on 4 vCPUs (Intel Xeon).", "phonopy, phonon density of states from given force constants (22 atoms): 2 s on 4 vCPUs (Intel Xeon).", "phonopy, phonon dispersion from given force constants (22 atoms): 2 s on 4 vCPUs (Intel Xeon).", "Together these used 18 vCPU-hours."]}}